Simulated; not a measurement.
{"subject": "Segregation of Ti to the Σ13 (510)[001] symmetric tilt boundary of Cu (fcc)", "series": ["Guests at the Σ13 (510)[001] symmetric tilt boundary of Cu (fcc), in which the guest changes", "Ti at the grain boundaries of Cu (fcc), in which the boundary changes", "Ti at the Σ13 (510)[001] symmetric tilt boundary of fcc metals, in which the host changes"], "method": "Plane-wave PAW r²SCAN, at a cutoff of 450 eV, with no spin–orbit coupling, zero-point energy or entropy. The periodic cell has 204 sites and one guest for every 0.98 nm² of the boundary, 9.1 Å from its images. Its size is fixed, and its second boundary, whose atoms are held, is 12.1 Å away. The learned potential PET-MAD proposed forms at the boundary from 27 starts. r²SCAN relaxed 7 of those forms, mostly the likeliest to be lowest. The perfect crystal, in a cell of 108 sites, was searched likewise. The starts had the guest both on sites and in holes, and an atom that it replaces goes to the perfect crystal. A guest beside a vacancy wasn't tried, and a large one may lie lower there. Relaxations ran to 0.015 eV/Å, looser than the program's default, on 4 k-points with a Gaussian smearing of 0.25 eV. Each energy is a single point on 25 k-points, at a smearing of 0.15 eV, with a search for lower electronic states, extrapolated to no smearing. In those the program solves a few k-points and interpolates to the rest, which isn't its default, and the search's trials take a coarser mesh. The other cells' meshes are about as dense. The other methods are such single points on r²SCAN's lowest structures, scaled to their own volume of Cu: PBEsol (360 eV, lengths × 0.9964) and RPBE (360 eV, lengths × 1.0269). Neighbours are an element's atoms up to 1.25 times as far as its nearest. A segregation energy is a form's energy less that of the guest's lowest form in the perfect crystal, so a negative one means that the boundary binds it. Whether the guest would dissolve or precipitate isn't tested.", "known_errors": "In our tests on 14 cases in metals, twice the area moved the lowest segregation energy by 0.04 eV on average (6% of the mean size, and at most 0.20 eV), and the change in the work of separation by 0.05 eV on average (5% of the mean size, and at most 0.39 eV). Harder searches on other potentials found a form over 0.05 eV lower, in the bulk or at the boundary, in none of 40 random cases, and on the faces in 1 of 40.", "lab_check": "This sort missed its lab check, of segregation energies in metals. Differences between guests' enthalpies in one metal were off by 0.43 eV, or 139% of their measured size. The median of three of our higher-energy boundaries stood for a polycrystal. Ours is the lowest site's energy at 0 K, while a measurement is made hot, and averages over many sites.", "clean_boundary": {"method": "r²SCAN", "crystal": "fcc", "sigma": 13, "disorientation_deg": 22.62, "energy_J_m2": 0.942, "excess_volume_A": 0.22, "work_of_separation_J_m2": 2.78, "roomiest_hole_radius_A": 2.04, "roomiest_hole_radius_in_the_bulk_A": 1.79, "repeat_in_coincidence_cells": 1, "found_by": "A search of 1,031 trials on interatomic potentials, ranked by the learned PET-MAD, varied the grains' slide, the boundary's number of atoms and its repeat, at the crystal's composition. r²SCAN relaxed the lowest candidates, and this is the lowest of those that ended soundly, or the simplest that ties with it. Another form lies within 3% of its energy."}, "in_the_perfect_crystal": [{"form": "in place of Cu", "r²SCAN": {"site_without_the_guest": {"neighbours": "12 Cu at a mean 2.53 Å", "Voronoi_volume_A3": 11.4}, "guest_to_neighbours_A": {"Cu": [2.57, 2.57, 2.57, 2.57, 2.57, 2.57, 2.57, 2.57, 2.57, 2.57, 2.57, 2.57]}, "guest_Voronoi_volume_A3": 12.0, "largest_move_of_the_host_A": 0.04, "guest_Bader_charge_e": 1.39, "guest_Hirshfeld_moment_muB": 0.0}, "PBEsol": {"guest_Hirshfeld_moment_muB": 0.0}, "RPBE": {"guest_Hirshfeld_moment_muB": 0.0}}], "at_the_boundary": [{"form": "in place of Cu, on the plane (the roomiest site)", "such_places_per_nm2": 3.07, "r²SCAN": {"site_without_the_guest": {"neighbours": "14 Cu at a mean 2.79 Å", "Voronoi_volume_A3": 14.6}, "guest_to_neighbours_A": {"Cu": [2.65, 2.66, 2.7, 2.7, 2.7, 2.7, 2.86, 2.87, 2.91, 2.91, 2.91, 2.91, 2.95, 2.95]}, "guest_Voronoi_volume_A3": 15.2, "largest_move_of_the_host_A": 0.09, "guest_Bader_charge_e": 1.43, "guest_Hirshfeld_moment_muB": 0.72, "segregation_energy_eV": -0.86}, "PBEsol": {"guest_Hirshfeld_moment_muB": 0.0}, "RPBE": {"guest_Hirshfeld_moment_muB": 0.0}}, {"form": "on a site of Cu, whose atom it has pushed into a hole, on the plane", "such_places_per_nm2": 3.07, "r²SCAN": {"site_without_the_guest": {"neighbours": "14 Cu at a mean 2.79 Å", "Voronoi_volume_A3": 14.6}, "guest_off_that_site_A": 0.35, "guest_to_neighbours_A": {"Cu": [2.35, 2.52, 2.52, 2.69, 2.69, 2.88, 2.89, 2.89, 2.89]}, "guest_Voronoi_volume_A3": 14.3, "largest_move_of_the_host_but_for_the_pushed_atom_A": 0.26, "guest_Bader_charge_e": 1.43, "guest_Hirshfeld_moment_muB": 0.0, "segregation_energy_eV": -0.42}}, {"form": "in place of Cu, on the plane", "such_places_per_nm2": 3.07, "r²SCAN": {"site_without_the_guest": {"neighbours": "12 Cu at a mean 2.61 Å", "Voronoi_volume_A3": 12.6}, "guest_to_neighbours_A": {"Cu": [2.63, 2.64, 2.64, 2.65, 2.66, 2.66, 2.66, 2.66, 2.67, 2.67, 2.73, 2.73]}, "guest_Voronoi_volume_A3": 13.5, "largest_move_of_the_host_A": 0.21, "guest_Bader_charge_e": 1.39, "guest_Hirshfeld_moment_muB": 0.0, "segregation_energy_eV": -0.37}}, {"form": "in place of Cu, 1.9 Å from the plane", "such_places_per_nm2": 6.14, "r²SCAN": {"site_without_the_guest": {"neighbours": "12 Cu at a mean 2.57 Å", "Voronoi_volume_A3": 11.9}, "guest_to_neighbours_A": {"Cu": [2.48, 2.48, 2.53, 2.57, 2.57, 2.59, 2.65, 2.65, 2.68, 2.68, 2.72, 2.8]}, "guest_Voronoi_volume_A3": 12.6, "largest_move_of_the_host_A": 0.12, "guest_Bader_charge_e": 1.38, "guest_Hirshfeld_moment_muB": 0.0, "segregation_energy_eV": -0.18}}, {"form": "in place of Cu, 2.2 Å from the plane", "such_places_per_nm2": 6.14, "r²SCAN": {"site_without_the_guest": {"neighbours": "12 Cu at a mean 2.59 Å", "Voronoi_volume_A3": 12.0}, "guest_to_neighbours_A": {"Cu": [2.42, 2.49, 2.49, 2.59, 2.6, 2.61, 2.63, 2.66, 2.66, 2.71, 2.83, 2.83]}, "guest_Voronoi_volume_A3": 12.7, "largest_move_of_the_host_A": 0.1, "guest_Bader_charge_e": 1.38, "guest_Hirshfeld_moment_muB": 0.0, "segregation_energy_eV": -0.18}}, {"form": "in place of Cu, 3.5 Å from the plane", "such_places_per_nm2": 6.14, "r²SCAN": {"site_without_the_guest": {"neighbours": "12 Cu at a mean 2.54 Å", "Voronoi_volume_A3": 11.5}, "guest_to_neighbours_A": {"Cu": [2.55, 2.55, 2.55, 2.56, 2.56, 2.56, 2.58, 2.58, 2.61, 2.61, 2.62, 2.67]}, "guest_Voronoi_volume_A3": 12.2, "largest_move_of_the_host_A": 0.09, "guest_Bader_charge_e": 1.39, "guest_Hirshfeld_moment_muB": 0.0, "segregation_energy_eV": -0.15}}, {"form": "in place of Cu, on the plane (the tightest site)", "such_places_per_nm2": 3.07, "r²SCAN": {"site_without_the_guest": {"neighbours": "10 Cu at a mean 2.41 Å", "Voronoi_volume_A3": 10.6}, "guest_to_neighbours_A": {"Cu": [2.44, 2.44, 2.45, 2.45, 2.45, 2.45, 2.48, 2.48, 2.57, 2.57]}, "guest_Voronoi_volume_A3": 11.6, "largest_move_of_the_host_A": 0.11, "guest_Bader_charge_e": 1.32, "guest_Hirshfeld_moment_muB": 0.0, "segregation_energy_eV": 0.63}}], "lowest_form": {"segregation_energy_eV": {"r²SCAN": -0.86, "PBEsol": -0.82, "RPBE": -0.65}, "agreement": "The methods agree on the sign. In r²SCAN, PBEsol and RPBE the boundary binds the guest. They span 0.21 eV, or 24% of the largest."}, "cohesion": {"method": "The cell is parted at the weakest cut that was found for the clean boundary (others may be as weak) by 13 Å of vacuum, with a dipole correction, and relaxed. The change in the work of separation is the guest's energy on the faces less that in its lowest form at the boundary (Rice and Wang's measure), so a positive one strengthens it and a negative one embrittles it. This is ideal brittle parting, with no plasticity, and it matters only as far as the guest gathers there. r²SCAN relaxed 4 of the potential's forms on the faces.", "lab_check": "This sort passed its lab check, of the sign of a guest's effect on cohesion in metals. Most of those measurements are loose, and the size of the change is unchecked.", "with_the_guest_in_its_lowest_form_on_or_just_under_either_face": {"form": "in place of Cu, 1.9 Å beneath the outermost plane of a face", "r²SCAN": {"site_without_the_guest": {"neighbours": "12 Cu at a mean 2.51 Å", "Voronoi_volume_A3": 11.2}, "guest_to_neighbours_A": {"Cu": [2.43, 2.53, 2.53, 2.54, 2.57, 2.57, 2.58, 2.58, 2.58, 2.6, 2.61, 2.61]}, "guest_Voronoi_volume_A3": 11.9, "largest_move_of_the_host_A": 0.12, "guest_Bader_charge_e": 1.39, "guest_Hirshfeld_moment_muB": 0.0, "change_in_work_function_eV": -0.05, "segregation_energy_eV": -0.24}, "PBEsol": {"guest_Hirshfeld_moment_muB": 0.0}, "RPBE": {"guest_Hirshfeld_moment_muB": 0.0}, "change_in_work_of_separation_eV_per_guest": {"r²SCAN": 0.62, "PBEsol": 0.58, "RPBE": 0.41}, "at_this_coverage": {"r²SCAN": {"J_m2": 0.1, "percent_of_the_clean_work": 3.7}}, "agreement": "The methods agree on the sign. In r²SCAN, PBEsol and RPBE it raises the work of separation of the boundary. They span 0.21 eV, or 34% of the largest."}, "with_the_guest_left_where_that_cut_finds_it": {"form": "in place of Cu, 0.6 Å beneath the outermost plane of a face, though open to the vacuum", "r²SCAN": {"site_without_the_guest": {"neighbours": "8 Cu at a mean 2.50 Å"}, "guest_off_that_site_A": 0.32, "guest_to_neighbours_A": {"Cu": [2.6, 2.62, 2.63, 2.64, 2.68, 2.68, 2.69, 2.7]}, "largest_move_of_the_host_A": 0.11, "guest_Bader_charge_e": 1.23, "guest_Hirshfeld_moment_muB": 1.34, "change_in_work_function_eV": -0.12, "segregation_energy_eV": 0.18}, "PBEsol": {"guest_Hirshfeld_moment_muB": 0.72}, "RPBE": {"guest_Hirshfeld_moment_muB": 1.24}, "change_in_work_of_separation_eV_per_guest": {"r²SCAN": 1.04, "PBEsol": 1.15, "RPBE": 1.11}, "at_this_coverage": {"r²SCAN": {"J_m2": 0.17, "percent_of_the_clean_work": 6.1}}, "agreement": "The methods agree on the sign. In r²SCAN, PBEsol and RPBE it raises the work of this parting, which isn't the easiest. They span 0.11 eV, or 10% of the largest."}}, "structure": {"about": "The lowest form at the boundary, relaxed in r²SCAN, in Å, from the guest outwards. The boundary is normal to z.", "cell": [[10.727, 0.0, 0.0], [0.0, 9.116, 0.0], [0.0, 0.0, 24.288]], "atoms": "Ti 0.00 0.00 0.00; Cu -1.82 -1.93 0.00; Cu 1.83 -1.93 0.00; Cu -1.86 1.57 1.17; Cu 1.86 1.58 -1.17; Cu 1.86 1.58 1.17; Cu -1.86 1.58 -1.17; Cu 0.00 -2.14 -1.90; Cu 0.00 -2.14 1.90; Cu -1.80 -0.55 -2.22; Cu -1.80 -0.55 2.22; Cu 1.80 -0.55 -2.22; Cu 1.80 -0.55 2.22; Cu 0.00 1.17 2.71; Cu 0.00 1.18 -2.71; Cu -3.55 -0.05 -0.02; Cu 3.55 -0.04 0.00; Cu 0.00 3.32 1.49; Cu 0.00 3.33 -1.49; Cu 0.00 -3.71 0.00; Cu -1.81 3.67 0.00; Cu 1.81 3.67 0.00; Cu 0.00 -0.85 -4.10; Cu 0.00 -0.85 4.10; Cu -3.58 -2.14 1.91; Cu 3.58 -2.15 -1.91; Cu -3.58 -2.15 -1.91; Cu 3.58 -2.14 1.91; Cu -1.79 -3.87 -1.78; Cu -1.79 -3.87 1.78; Cu 1.79 -3.87 -1.78; Cu 1.79 -3.87 1.78; Cu 3.59 1.19 -2.78; Cu -3.60 1.19 -2.77; Cu 3.60 1.19 2.78; Cu -3.59 1.19 2.78; Cu 1.79 3.05 -3.16; Cu -1.78 3.05 -3.16; Cu -1.79 3.05 3.16; Cu 1.79 3.05 3.16; Cu 1.78 0.88 4.44; Cu 1.78 0.88 -4.44; Cu -1.78 0.88 -4.44; Cu -1.78 0.88 4.44; Cu 1.79 -2.52 -3.81; Cu -1.79 -2.53 -3.81; Cu 1.79 -2.52 3.81; Cu -1.79 -2.53 3.81; Cu -3.60 3.37 -1.54; Cu -3.59 3.36 1.55; Cu 3.60 3.37 -1.54; Cu 3.60 3.36 1.55; Cu -3.60 -3.72 0.00; Cu 3.61 -3.72 0.00; Cu 0.00 -4.26 -3.48; Cu 0.00 -4.26 3.48; Cu 0.00 2.67 4.83; Cu 0.00 2.67 -4.83; Cu 3.57 -0.86 -4.12; Cu 3.58 -0.86 4.12; Cu -3.58 -0.86 -4.12; Cu -3.58 -0.86 4.12; Cu -5.36 -1.86 0.00; Cu -5.36 1.54 1.16; Cu 5.36 1.54 -1.16; Cu 5.36 -0.55 -2.26; Cu -5.36 -0.55 2.26; Cu 0.00 0.57 6.22; Cu -0.01 0.57 -6.22; Cu 1.78 -1.16 -5.92; Cu 0.00 -2.89 -5.59; Cu 1.78 -1.16 5.92; Cu -1.79 -1.16 -5.92; Cu -1.79 -1.16 5.92; Cu 0.00 -2.90 5.59; Cu -5.36 3.64 0.00; Cu 3.58 -4.25 -3.50; Cu -3.58 -4.25 3.51; Cu -3.58 -4.25 -3.50; Cu 3.58 -4.25 3.51; Cu 3.57 2.67 4.84; Cu 3.57 2.67 -4.84; Cu -3.57 2.68 4.84; Cu -3.57 2.67 -4.84; Cu -5.36 -3.86 -1.78; Cu -5.36 -3.86 1.78; Cu 5.36 3.04 -3.18; Cu -5.36 3.04 3.18; Cu 5.36 0.87 -4.47; Cu 5.36 0.87 4.48; Cu 5.36 -2.53 3.82; Cu 5.36 -2.53 -3.82; Cu 1.78 4.46 -5.22; Cu 1.78 4.46 5.22; Cu -1.79 4.46 -5.22; Cu -1.78 4.46 5.22; Cu 1.78 2.31 6.55; Cu 1.78 2.31 -6.55; Cu -1.79 2.31 6.55; Cu -1.79 2.31 -6.55; Cu 3.57 0.57 6.22; Cu 3.57 0.57 -6.23; Cu -3.57 0.57 6.23; Cu -3.57 0.57 -6.23; Cu 3.57 -2.90 -5.60; Cu 3.57 -2.90 5.60; Cu -3.58 -2.90 -5.60; Cu -3.58 -2.90 5.60; Cu -0.01 -1.47 7.70; Cu -0.01 -1.47 -7.70; Cu 0.00 4.06 6.93; Cu 0.00 4.07 -6.93; Cu 5.36 -1.16 -5.94; Cu 5.36 -1.16 5.94; Cu 1.78 -3.26 -7.32; Cu 1.78 -3.26 7.32; Cu -1.79 -3.26 -7.32; Cu -1.79 -3.26 7.32; Cu 1.78 0.27 8.03; Cu 1.78 0.27 -8.04; Cu -1.79 0.27 8.03; Cu -1.79 0.26 -8.04; Cu -0.01 1.93 8.33; Cu -0.01 1.94 -8.33; Cu 3.56 -1.47 7.70; Cu 3.57 -1.47 -7.70; Cu -3.58 -1.47 7.70; Cu -3.58 -1.47 -7.70; Cu 5.36 4.46 -5.23; Cu 5.36 4.46 5.23; Cu 5.36 2.31 -6.56; Cu 5.36 2.31 6.56; Cu 3.57 4.06 6.94; Cu 3.57 4.06 -6.94; Cu -3.58 4.06 6.94; Cu -3.58 4.06 -6.94; Cu 3.57 1.93 8.34; Cu 3.57 1.94 -8.34; Cu -3.58 1.93 8.34; Cu -3.58 1.94 -8.34; Cu 1.78 3.66 8.66; Cu 1.78 3.66 -8.66; Cu -1.79 3.66 8.66; Cu -1.79 3.66 -8.66; Cu 5.36 -3.26 -7.32; Cu 5.36 -3.27 7.33; Cu 5.36 0.27 8.03; Cu 5.36 0.26 -8.04; Cu -0.01 -3.64 8.99; Cu -0.01 -3.64 -8.99; Cu 1.78 -1.77 9.40; Cu 1.78 -1.77 -9.40; Cu -1.79 -1.77 9.40; Cu -1.79 -1.77 -9.40; Cu -0.01 -0.04 -9.90; Cu -0.01 -0.04 9.90; Cu 3.57 -3.64 8.99; Cu 3.57 -3.64 -8.99; Cu -3.58 -3.64 8.99; Cu -3.58 -3.64 -8.99; Cu 1.78 1.55 10.24; Cu 1.78 1.55 -10.24; Cu -1.80 1.55 10.24; Cu -1.80 1.55 -10.24; Cu 3.57 -0.04 9.90; Cu 3.57 -0.04 -9.90; Cu -3.58 -0.04 9.90; Cu -3.58 -0.04 -9.90; Cu 5.36 3.66 8.66; Cu 5.36 3.66 -8.66; Cu -0.01 3.27 10.37; Cu -0.01 3.27 -10.38; Cu 5.36 -1.77 9.40; Cu 5.36 -1.77 -9.40; Cu -0.01 -2.13 10.99; Cu -0.01 -2.13 -10.99; Cu 3.57 3.27 10.37; Cu 3.57 3.27 -10.38; Cu -3.58 3.27 10.37; Cu -3.58 3.27 -10.38; Cu 1.78 -3.94 10.62; Cu 1.78 -3.94 -10.63; Cu -1.80 -3.94 10.62; Cu -1.80 -3.94 -10.63; Cu 5.36 1.55 10.24; Cu 5.36 1.55 -10.24; Cu 3.57 -2.13 10.99; Cu 3.57 -2.13 -10.99; Cu -3.58 -2.13 10.99; Cu -3.58 -2.13 -10.99; Cu -0.01 1.28 12.14; Cu 1.78 -0.56 12.14; Cu -1.80 -0.56 12.14; Cu 5.36 -3.94 10.62; Cu 5.36 -3.94 -10.63; Cu 1.78 3.11 12.14; Cu -1.80 3.11 12.14; Cu 3.57 1.28 12.14; Cu -3.58 1.28 12.14; Cu -0.01 -4.25 12.14; Cu 5.36 -0.56 12.14; Cu 3.57 -4.25 12.14; Cu -3.58 -4.25 12.14; Cu 5.36 3.11 12.14"}, "run_times": ["relaxations with the learned potential PET-MAD, which propose the guest's sites, 3 runs (108 to 204 atoms): 96 to 416 s each on 16 vCPUs (AMD EPYC, Intel Xeon).", "r²SCAN relaxation, 4 runs (108 to 109 atoms): 95 to 452 s each on 8 vCPUs (AMD EPYC).", "r²SCAN single point, with a search for lower electronic states, in the DFT code, 2 runs (108 atoms): 354 to 633 s each on 16 vCPUs (AMD EPYC).", "PBEsol stresses of the perfect crystal, for its lattice, in the DFT code (1 atoms): 4 s on 16 vCPUs (AMD EPYC).", "PBEsol single point, with a search for lower electronic states, in the DFT code, 2 runs (108 atoms): 319 to 601 s each on 8 vCPUs (AMD EPYC).", "RPBE stresses of the perfect crystal, for its lattice, in the DFT code (1 atoms): 5 s on 16 vCPUs (AMD EPYC).", "RPBE single point, with a search for lower electronic states, in the DFT code, 2 runs (108 atoms): 466 to 1,300 s each on 8 vCPUs (AMD EPYC).", "r²SCAN relaxation, 7 runs (204 atoms): 237 to 2,374 s each on 16 vCPUs (AMD EPYC, AMD EPYC 9R45, Intel Xeon).", "r²SCAN relaxation, in which at least one calculation stopped for want of memory, 2 runs: 783 to 1,510 s each on 16 vCPUs (AMD EPYC, Intel Xeon).", "r²SCAN relaxation, 2 runs (204 to 205 atoms): 305 to 934 s each on 32 vCPUs (AMD EPYC, Intel Xeon).", "r²SCAN relaxation, 6 runs (204 atoms): 11 to 46 s each on one H100.", "r²SCAN single point, with a search for lower electronic states, in the DFT code, 2 runs (204 atoms): 47 to 78 s each on one H200.", "r²SCAN single point, with a search for lower electronic states, in the DFT code, 10 runs (204 to 205 atoms): 46 to 152 s each on one H100.", "PBEsol single point, with a search for lower electronic states, in the DFT code, 3 runs (204 atoms): 39 to 41 s each on one H100.", "PBEsol single point, with a search for lower electronic states, in the DFT code (204 atoms): 1,333 s on 16 vCPUs (Intel Xeon).", "RPBE single point, with a search for lower electronic states, in the DFT code, 3 runs (204 atoms): 45 to 69 s each on one H100.", "RPBE single point, with a search for lower electronic states, in the DFT code (204 atoms): 913 s on 16 vCPUs (AMD EPYC).", "PBEsol single point, with a search for lower electronic states, in the DFT code (204 atoms): 42 s on one H200.", "RPBE single point, with a search for lower electronic states, in the DFT code (204 atoms): 38 s on one H200."]}